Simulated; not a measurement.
{"formula": "IrP2O7", "space_group": "P-1", "property": "phonon spectrum", "method": {"name": "harmonic phonons by finite displacements in r²SCAN", "program": "The DFT code for the forces and phonopy 4.13 for the interpolation, with our own scripts for the force constants and sums", "known_error": "In our tests of r²SCAN on magnetic insulators, mostly with a U, the highest optical frequency at Γ, without any longitudinal shift, was typically 1% from the measured one and at worst 35% (17 crystals), and the entropy, which lacks the spins' part, up to 22% too low (4)."}, "notes": ["The force constants are from frozen waves at 8 distinct wavevectors, on a superlattice that is at least 9 Å across.", "The LO–TO splitting is from Born charges and ε∞ found by perturbation theory with PBEsol+U, on the crystal as relaxed in PBEsol+U, with a U of 2.5 eV on Ir, so the longitudinal modes and the highest frequency are less sure than the rest.", "The optical frequencies at Γ are without the shift of the longitudinal modes.", "The sums over the modes are given whether or not the crystal survives to each temperature, and leave out anharmonicity, thermal expansion and the spins' part.", "On a superlattice under 10 Å across the displacements at 0 K may be off by 5% or more.", "An instability between the calculated wavevectors could be missed, as could a weak one to a uniform strain.", "The Debye temperature is that of a Debye spectrum with the same mean frequency, and can lie far from the usual one, which rests on the sound waves.", "The dispersion's lines are in the reciprocal axes of the conventional cell, and run from Γ up to the wave that doubles the primitive cell. A point with * is interpolated, which is least sure for the lowest branches, and can make a real mode imaginary. At ζ = 0 the longitudinal modes have their shift for that direction. On a superlattice under 10 Å across, a low mode with * can be off by half or more, as one was in our test of HfVGe. Here the interpolation may well make the lowest modes too soft.", "Wavevectors q are in the reciprocal axes of the conventional cell.", "The values leave out spin–orbit coupling.", "The remaining notes are on the crystal's structure and ground state.", "The magnetic orders were compared without spin–orbit coupling, which is strong on Ir, and can change which is lowest.", "r²SCAN can choose the wrong magnetic order, or give one to a crystal that really has none."], "caution": "Some of these results are doubtful; see the notes after them.", "values": {"has_imaginary_modes": false, "highest_frequency_cm-1": 1218, "optical_frequencies_at_gamma_cm-1": [86, 94, 114, 118, 152, 171, 172, 183, 198, 200, 217, 226, 241, 256, 257, 272, 289, 308, 333, 343, 373, 388, 397, 406, 439, 441, 465, 470, 482, 489, 499, 500, 520, 525, 548, 592, 599, 606, 616, 627, 651, 758, 776, 909, 953, 972, 983, 1004, 1032, 1035, 1036, 1044, 1054, 1084, 1113, 1131, 1192], "highest_longitudinal_frequency_at_gamma_cm-1": 1211, "frequencies_at_zone_boundary_cm-1": {"q = (0, 1/2, 1/2)": [41, 71, 82, 86, 98, 106, 130, 136, 155, 167, 174, 204, 204, 215, 227, 240, 248, 257, 268, 302, 306, 330, 334, 354, 382, 400, 413, 441, 450, 470, 470, 491, 494, 503, 512, 513, 525, 556, 589, 598, 605, 621, 629, 668, 749, 772, 907, 967, 983, 985, 1004, 1035, 1038, 1046, 1047, 1068, 1079, 1118, 1131, 1211], "q = (0, 0, 1/2)": [61, 66, 81, 83, 90, 96, 118, 120, 142, 179, 202, 202, 209, 217, 228, 230, 255, 262, 276, 280, 322, 325, 349, 364, 389, 397, 421, 430, 449, 454, 472, 493, 497, 498, 503, 513, 529, 544, 592, 601, 610, 622, 634, 643, 765, 772, 935, 938, 972, 986, 1006, 1028, 1032, 1035, 1066, 1073, 1098, 1107, 1164, 1191], "q = (0, 1/2, 0)": [66, 71, 86, 101, 105, 109, 112, 143, 161, 169, 189, 195, 199, 214, 221, 222, 253, 258, 270, 293, 318, 318, 340, 349, 390, 396, 429, 432, 454, 458, 472, 494, 500, 502, 513, 515, 535, 546, 590, 591, 608, 621, 645, 660, 748, 774, 933, 940, 973, 985, 1009, 1028, 1036, 1044, 1057, 1072, 1093, 1107, 1162, 1197], "q = (1/2, 1/2, 1/2)": [70, 87, 90, 102, 143, 148, 163, 163, 169, 185, 188, 207, 214, 215, 222, 236, 239, 242, 254, 273, 315, 328, 337, 348, 374, 385, 430, 432, 438, 452, 458, 487, 493, 500, 511, 511, 535, 562, 593, 595, 620, 625, 647, 648, 764, 768, 906, 920, 983, 1000, 1019, 1032, 1040, 1044, 1053, 1098, 1113, 1113, 1135, 1183], "q = (1/2, 0, 1/2)": [79, 87, 100, 108, 119, 136, 160, 168, 182, 189, 195, 199, 208, 216, 229, 234, 236, 253, 263, 290, 296, 317, 332, 354, 364, 392, 414, 430, 442, 451, 470, 480, 498, 501, 506, 531, 535, 570, 588, 595, 614, 634, 636, 651, 761, 764, 906, 919, 983, 999, 1024, 1035, 1038, 1046, 1056, 1100, 1111, 1123, 1133, 1177], "q = (1/2, 0, 0)": [79, 82, 91, 118, 129, 135, 163, 168, 177, 182, 194, 196, 214, 220, 229, 232, 239, 244, 265, 275, 309, 321, 338, 343, 369, 381, 424, 431, 437, 453, 462, 483, 492, 505, 513, 525, 548, 565, 587, 596, 615, 634, 643, 645, 756, 767, 904, 922, 988, 1001, 1015, 1031, 1039, 1051, 1060, 1099, 1110, 1111, 1137, 1180], "q = (1/2, 1/2, 0)": [80, 104, 110, 114, 121, 130, 141, 158, 180, 181, 191, 198, 208, 222, 228, 229, 242, 247, 279, 288, 300, 319, 342, 357, 361, 400, 415, 427, 446, 449, 468, 482, 492, 495, 500, 523, 535, 562, 585, 602, 607, 636, 641, 652, 757, 775, 908, 917, 987, 998, 1015, 1028, 1040, 1047, 1060, 1087, 1110, 1131, 1143, 1179]}, "dispersion_cm-1": {"(ζ, 0, 0)": {"ζ = 0": [0, 0, 0, 86, 94, 114, 118, 152, 171, 172, 183, 199, 200, 218, 228, 242, 256, 260, 274, 294, 308, 333, 349, 374, 388, 398, 406, 439, 448, 470, 472, 482, 490, 499, 500, 522, 525, 556, 593, 600, 606, 616, 627, 654, 758, 776, 919, 953, 972, 997, 1030, 1034, 1036, 1044, 1049, 1084, 1111, 1113, 1139, 1192], "ζ = 1/4*": [53, 59, 87, 94, 104, 132, 151, 156, 164, 172, 187, 201, 211, 218, 229, 233, 243, 257, 265, 286, 314, 328, 343, 353, 378, 390, 421, 432, 451, 455, 471, 482, 488, 496, 512, 520, 537, 557, 589, 598, 622, 626, 632, 649, 759, 768, 918, 924, 980, 1005, 1017, 1030, 1043, 1052, 1069, 1073, 1110, 1116, 1138, 1186], "ζ = 1/2": [79, 82, 91, 118, 129, 135, 163, 168, 177, 182, 194, 196, 214, 220, 229, 232, 239, 244, 265, 275, 309, 321, 338, 343, 369, 381, 424, 431, 437, 453, 462, 483, 492, 505, 513, 525, 548, 565, 587, 596, 615, 634, 643, 645, 756, 767, 904, 922, 988, 1001, 1015, 1031, 1039, 1051, 1060, 1099, 1110, 1111, 1137, 1180]}, "(0, ζ, 0)": {"ζ = 0": [0, 0, 0, 86, 94, 114, 119, 154, 171, 172, 183, 198, 200, 217, 226, 242, 256, 258, 274, 291, 308, 333, 347, 373, 388, 397, 406, 439, 442, 466, 470, 482, 497, 499, 505, 520, 525, 554, 593, 599, 606, 616, 627, 667, 759, 776, 936, 953, 972, 984, 1006, 1035, 1036, 1044, 1050, 1076, 1084, 1113, 1181, 1192], "ζ = 1/4*": [36, 50, 60, 85, 104, 112, 122, 150, 158, 179, 186, 191, 208, 208, 218, 235, 256, 264, 273, 287, 309, 334, 341, 357, 392, 393, 417, 438, 448, 462, 472, 489, 498, 502, 508, 516, 528, 550, 592, 594, 607, 622, 632, 665, 754, 775, 934, 947, 973, 984, 1007, 1032, 1035, 1042, 1056, 1073, 1089, 1111, 1170, 1196], "ζ = 1/2": [66, 71, 86, 101, 105, 109, 112, 143, 161, 169, 189, 195, 199, 214, 221, 222, 253, 258, 270, 293, 318, 318, 340, 349, 390, 396, 429, 432, 454, 458, 472, 494, 500, 502, 513, 515, 535, 546, 590, 591, 608, 621, 645, 660, 748, 774, 933, 940, 973, 985, 1009, 1028, 1036, 1044, 1057, 1072, 1093, 1107, 1162, 1197]}, "(0, 0, ζ)": {"ζ = 0": [0, 0, 0, 86, 94, 114, 118, 152, 171, 172, 183, 198, 200, 218, 226, 247, 256, 257, 272, 290, 308, 333, 343, 375, 388, 400, 406, 439, 441, 469, 470, 482, 497, 499, 503, 521, 525, 548, 593, 601, 606, 616, 630, 653, 762, 776, 927, 953, 972, 985, 1007, 1033, 1035, 1036, 1044, 1084, 1094, 1113, 1181, 1192], "ζ = 1/4*": [31, 45, 49, 89, 94, 106, 115, 146, 147, 179, 193, 198, 207, 219, 224, 240, 253, 264, 270, 287, 313, 333, 344, 371, 388, 398, 413, 436, 443, 462, 472, 487, 497, 499, 503, 516, 528, 546, 592, 601, 608, 620, 630, 649, 763, 774, 929, 947, 972, 985, 1006, 1028, 1034, 1036, 1055, 1080, 1096, 1110, 1172, 1192], "ζ = 1/2": [61, 66, 81, 83, 90, 96, 118, 120, 142, 179, 202, 202, 209, 217, 228, 230, 255, 262, 276, 280, 322, 325, 349, 364, 389, 397, 421, 430, 449, 454, 472, 493, 497, 498, 503, 513, 529, 544, 592, 601, 610, 622, 634, 643, 765, 772, 935, 938, 972, 986, 1006, 1028, 1032, 1035, 1066, 1073, 1098, 1107, 1164, 1191]}}, "density_of_states": {"bin_width_cm-1": 100, "percent_of_modes": [6, 14, 14, 10, 13, 10, 7, 3, 0, 6, 11, 6, 0]}, "mean_frequency_cm-1": 522, "mean_frequency_by_element_cm-1": {"Ir": 200, "P": 627, "O": 538}, "debye_temperature_of_the_mean_frequency_K": 1002, "widest_gap_cm-1": 125, "branch_groups": [{"branches": 26, "range_cm-1": [0, 400], "kinetic_energy_percent": {"O": 66, "Ir": 21, "P": 13}}, {"branches": 12, "range_cm-1": [406, 570], "kinetic_energy_percent": {"O": 77, "P": 19}}, {"branches": 6, "range_cm-1": [585, 668], "kinetic_energy_percent": {"O": 72, "P": 25}}, {"branches": 2, "range_cm-1": [748, 779], "kinetic_energy_percent": {"O": 50, "P": 49}}, {"branches": 14, "range_cm-1": [904, 1218], "kinetic_energy_percent": {"O": 73, "P": 27}}], "zero_point_energy_meV_per_atom": 97.1, "vibrational_free_energy_meV_per_atom": {"50 K": 97, "100 K": 96, "200 K": 89, "298 K": 77, "600 K": 9, "1000 K": -132}, "vibrational_entropy_J_per_K_mol_atoms": {"50 K": 1.0, "100 K": 3.6, "200 K": 9.4, "298 K": 14.8, "600 K": 27.8, "1000 K": 39.3}, "isochoric_heat_capacity_J_per_K_mol_atoms": {"50 K": 2.1, "100 K": 5.7, "200 K": 11.6, "298 K": 15.5, "600 K": 21.2, "1000 K": 23.4}, "isochoric_specific_heat_at_298_K_J_per_g_K": 0.423, "mean_on_site_force_constant_N_per_m": {"Ir": 700, "P": 929, "O": 374}, "rms_displacement_along_one_axis_at_298_K_Å": null, "rms_displacement_along_one_axis_at_0_K_Å": {"Ir": 0.026, "P": 0.039, "O": 0.057}, "rms_displacement_by_axis_at_298_K_Å": null}, "structure": {"cell": {"a": 4.772, "b": 6.853, "c": 8.067, "alpha": 91.36, "beta": 92.03, "gamma": 106.79}, "sites": [["Ir", "1a", 0, 0, 0], ["Ir", "1h", 0.5, 0.5, 0.5], ["P", "2i", 0.0327, 0.6398, 0.2632], ["P", "2i", 0.3871, 0.7545, 0.8085], ["O", "2i", 0.1389, 0.827, 0.1631], ["O", "2i", 0.1263, 0.327, 0.5817], ["O", "2i", 0.1866, 0.5327, 0.8535], ["O", "2i", 0.2086, 0.9063, 0.822], ["O", "2i", 0.2956, 0.561, 0.3021], ["O", "2i", 0.3621, 0.2166, 0.0613], ["O", "2i", 0.4686, 0.7489, 0.6286]], "relaxed_in": "r²SCAN", "starting_structure": "a guess, made by putting other elements into another crystal's structure, and relaxing or resizing it with learned potentials"}, "ground_state": {"method": "r²SCAN", "program": "dft", "energy_above_hull_meV_per_atom": 0, "magnetic_order": "antiferromagnetic"}, "notes_on_the_results": {"notes": ["The zone's boundary is listed only where a wave doubles the cell. The softest mode there has 61% of its kinetic energy on Ir and 29% on O.", "In the interpolation, a few waves near zero frequency give 26% of the atoms' mass-weighted mean square displacement when warm. So the displacements at 298 K are unsettled and may be far off, and those at 0 K and the sums at 50 to 200 K are less sure than the rest.", "The forces are those of its calculated antiferromagnetic order at 0 K.", "The remaining notes are on the crystal's structure and ground state.", "Without a U, the gap in r²SCAN of a compound with moments on an open d shell can be several times too narrow."]}, "run_times": {"this_property": ["r²SCAN single point, 286 runs (spin-polarised): from 30 s (40 atoms, 120 k-points) to 3.8 min (80 atoms, 60 k-points) on 16 vCPUs, summing to 8.6 h.", "PBEsol+U single point, 4 runs (40 atoms, spin-polarised): from 12 s (24 k-points) to 47 s (90 k-points) on 16 vCPUs (AMD EPYC), summing to 1.9 min.", "PBEsol+U search for the lowest filling of the orbitals (40 atoms, 8 k-points, spin-polarised, light settings): 2.1 min on 4 vCPUs (AMD EPYC).", "PBEsol+U relaxation (40 atoms, 45 k-points, spin-polarised, 7 steps): 35 s on 16 vCPUs (AMD EPYC).", "PBEsol+U single point with band energies, 2 runs (40 atoms, 90 k-points, spin-polarised): 55 s (bands at 76 k-points) and 1.7 min (bands at 156 k-points) on 16 vCPUs (AMD EPYC).", "PBEsol+U DFPT permittivity and Born charges with their ground state (40 atoms, 48 k-points, further k-points of its own for the field's response, spin-polarised): 3.1 min on 16 vCPUs (AMD EPYC).", "phonopy, phonon spectrum and thermal properties from given force constants (20 atoms): 9 s on 4 vCPUs (AMD EPYC).", "phonopy, phonon density of states from given force constants (20 atoms): 4 s on 4 vCPUs (AMD EPYC).", "phonopy, phonon dispersion from given force constants (20 atoms): 2 s on 4 vCPUs (AMD EPYC).", "Together these used 141 vCPU-hours."]}}